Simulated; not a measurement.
{"formula": "Ba2MoO5", "space_group": "Pna2_1", "property": "elastic stiffness", "method": {"name": "r²SCAN, from the stresses under strains of about 1% with the atoms relaxed, at 0 K", "program": "dft", "known_error": "In our tests of r²SCAN on semiconductors and insulators without moments, the bulk modulus was typically 6% from the measured one (167 crystals), and the shear modulus 4%, mostly too high (57)."}, "notes": ["The constants are the independent ones, in Voigt's notation, with x along a and y in the plane of a and b.", "The first three moduli are a polycrystal's, as Hill's means of Reuss's and Voigt's bounds, and they give the sound speeds and the Debye temperature. The hydrostatic bulk modulus is a single crystal's, in the limit of zero pressure. The minimum conductivity is Cahill's estimate of what vibrations alone would carry in the same solid fully disordered, at high temperature, and isn't the crystal's.", "An elastically stable crystal can still have unstable vibrations.", "The remaining notes are on the crystal's structure and ground state.", "In a wide-gap oxide of Ti, V, Nb, Ta, Mo or W, the gap in r²SCAN is typically 0 to 15% below the measured edge of absorption, by our tests."], "values": {"bulk_modulus_GPa": 67.8, "shear_modulus_GPa": 38.2, "young_modulus_GPa": 96.4, "poisson_ratio": 0.26, "elastically_stable": true, "elastic_constants_GPa": {"C11": 95.8, "C12": 60.2, "C13": 20.0, "C22": 157, "C23": 61.9, "C33": 119, "C44": 43.5, "C55": 31.4, "C66": 45.7}, "density_g_per_cm3": 6.04, "hydrostatic_bulk_modulus_GPa": 62.8, "bulk_modulus_bounds_GPa": [62.8, 72.8], "shear_modulus_bounds_GPa": [36.9, 39.4], "universal_anisotropy_index": 0.5, "bulk_over_shear_modulus": 1.78, "young_moduli_along_x_y_z_GPa": [72.6, 97.9, 94.0], "linear_compressibilities_along_x_y_z_per_TPa": [8.83, 0.31, 6.78], "longitudinal_sound_speed_km_per_s": 4.43, "transverse_sound_speed_km_per_s": 2.51, "mean_sound_speed_km_per_s": 2.79, "debye_temperature_K": 334, "minimum_lattice_thermal_conductivity_W_per_m_K": 0.85}, "structure": {"cell": {"a": 7.474, "b": 11.373, "c": 5.825}, "sites": [["Ba", "4a", 0.0228, 0.2123, 0.0045], ["Ba", "4a", 0.1898, 0.4158, 0.5], ["Mo", "4a", 0.1894, 0.0692, 0.5054], ["O", "4a", 0.0138, 0.0029, 0.7158], ["O", "4a", 0.0354, 0.1958, 0.4754], ["O", "4a", 0.1638, 0.6192, 0.2282], ["O", "4a", 0.182, 0.6138, 0.7467], ["O", "4a", 0.2249, 0.4101, 0.9716]], "relaxed_in": "r²SCAN", "starting_structure": "a guess, made by putting other elements into another crystal's structure, and relaxing or resizing it with learned potentials"}, "ground_state": {"method": "r²SCAN", "program": "dft", "energy_above_hull_meV_per_atom": 0, "magnetic_order": "none"}, "run_times": {"this_property": ["r²SCAN relaxation in a fixed cell for the elastic constants, 7 runs (32 atoms, 36 k-points): from 34 s (4 steps) to 61 s (6 steps) on 16 vCPUs (AMD EPYC), summing to 5.9 min."]}}